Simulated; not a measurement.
{"material": "Fdd2 Au₂O₃(010) on P2₁/m In₆S₇(101)", "family": "junctions of semiconductors and insulators", "design": {"substrate": "In6S7", "film": "Au2O3", "fit": 1}, "method": "One abrupt interface between two stoichiometric slabs in vacuum, at 0 K, with the film strained to the substrate. Indices are on the axes of each space group's standard setting. Each crystal was relaxed beforehand in r²SCAN+rVV10 in VASP. The learned potential PET-MAD ranked its faces and endings, and with D3 chose the arrangement, and but for magnetic metals and some other magnets set the film's thinning and inner displacements and each slab's far face, which DFT holds as they are. r²SCAN+rVV10 in our DFT code (PAW, 480 eV, dipole correction) relaxed up to 6 Å on each side of the interface, and the same atoms of each slab alone, for up to three pairs of endings. The values are those of the pair with the highest work of separation less the cost of its two cuts, which is the potential's less what the bare slabs gain in DFT. Band edges are those of the unstrained bulk crystals in HSE06, plus any spin–orbit shift from r²SCAN in VASP, lined up by the atoms' potentials in each slab's middle, and followed to the interface along any field there.", "check_against_measurements": {"summary": "The valence offsets were compared with published measurements on 103 pairs, whatever face was measured, and the conduction offsets on 40, many of them derived from measured gaps. They were 0.91 and 0.93 eV off (root mean square). Half of the valence offsets were within 0.38 eV, but 19 missed by over 1 eV, and the worst by 3.9 eV. Sorted afterwards, those with a face that is said to be made neutral by a partly filled plane, or with a warning of a field, did no better than predicting no change, and those with a gap of over 6 eV were about 1.2 eV off. The work and the dipole are unchecked. About a fifth of the library was added after this comparison: most of its magnets, ordered alloys and semimetals, every crystal of over 24 atoms, and those with Pr, Nd or a noble gas.", "properties": {"valence offset": {"bar": "missed, with a mean error in a change of 0.92 eV, against a bar of 0.35 and 1.76 for predicting no change", "least_change_taken_as_resolved": "0.95 eV"}, "conduction offset": {"bar": "missed, with a mean error in a change of 0.70 eV, against a bar of 0.35 and 1.42 for predicting no change", "least_change_taken_as_resolved": "0.95 eV"}}}, "known_limit": "Our DFT code often warns that a k-mesh, which is shifted off Γ, lacks the crystal's symmetry. For 107 bulk crystals with that warning, the HSE06 gaps were within 0.1 eV of VASP's. Its effect on the slabs is untested.", "warnings": ["Only those faces of In₆S₇ that have small cells were tried, so it may have one of lower energy.", "Nothing tests how far the two crystals would react in time, or whether this interface could be grown. Other faces, endings or oxygen contents can give very different values."], "caution": "Some of these results are doubtful; see the notes after them.", "substrate": {"formula": "In6S7", "space_group": "P2_1/m", "lattice_lengths_A": [9.13, 3.886, 17.212], "face": "(101)", "cells_in_the_ending": 1, "outer_planes_before_relaxing": "InS, S₂ at 1.0 Å, In₂ at 1.4 Å, In at 1.8 Å (the cut goes through a plane of In₂S₂, and leaves it partly filled, with InS)", "on_the_relaxed_bare_face": "each element's outermost atom lies at a depth of 0.0 Å for S and 0.6 Å for In", "hse06_gap_eV": 0.71, "r2scan_rvv10_gap_without_spin_orbit_coupling_eV": 0.34, "spin_orbit_coupling_included": true, "bare_ionisation_energy_eV": 5.18, "bare_electron_affinity_eV": 4.47}, "film": {"formula": "Au2O3", "space_group": "Fdd2", "lattice_lengths_A": [10.542, 12.862, 3.847], "face": "(010)", "cells_in_the_ending": 1, "outer_planes_before_relaxing": "O, Au at 0.5 Å, O at 1.1 Å, Au at 1.6 Å", "on_the_relaxed_bare_face": "each element's outermost atom lies at a depth of 0.0 Å for O and 0.5 Å for Au", "note": "The lattice lengths are the unstrained crystal's, and the bare levels the strained film's.", "hse06_gap_eV": 2.5, "r2scan_rvv10_gap_without_spin_orbit_coupling_eV": 1.28, "spin_orbit_coupling_included": true, "bare_ionisation_energy_eV": 7.58, "bare_electron_affinity_eV": 5.07}, "fit": "4 cells of Au₂O₃(010) on 1 of In₆S₇(101), with [001] along [010], in 81.9 Å² and 244 atoms; the film is strained by +1.0% and +0.0% in the plane and +0.0% along its normal", "values": {"valence_offset_eV": -1.7, "conduction_offset_eV": 0.1, "work_of_separation_J_per_m2": 1.96, "shortest_distance_across_A": 2.06, "interface_dipole_eV": 0.7, "alignment": "between types I and II, as the two conduction edges are nearly level"}, "standard_errors": {}, "definitions": {"valence_offset_eV": "The film's valence edge less the substrate's.", "conduction_offset_eV": "The film's conduction edge less the substrate's.", "work_of_separation_J_per_m2": "The energy to part the interface into two relaxed slabs, with the film still strained.", "shortest_distance_across_A": "The shortest distance between an atom of the substrate and one of the film.", "interface_dipole_eV": "How far joining raises the film's levels against the substrate's, from where a common vacuum level puts them."}, "search": ["the learned potential PET-MAD, with D3's dispersion, relaxed 32 placings, and has a work of separation of 2.05 J/m² for this one", "In₆S₇ ends, before relaxing and in one cell of its face, in InS, S₂ at 1.0 Å, In₂ at 1.4 Å, In at 1.8 Å (the cut goes through a plane of In₂S₂, and leaves it partly filled, with InS)", "Au₂O₃ ends, before relaxing and in one cell of its face, in O, Au at 0.5 Å, O at 1.1 Å, Au at 1.6 Å"], "other_endings": [], "bonding": "shortest distance across 2.06 Å (O–In, the film's atom first); contacts within 1.17 times their covalent radii and 0.7 Å of both atoms' shortest: O–In 8.5 per nm² at 2.06–2.43 Å, Au–S 2.4 per nm² at 2.27–2.31 Å, Au–In 2.4 per nm² at 2.64–2.66 Å", "structure": {"cell_A": [[3.886, 0.0, 0.0], [0.0, 21.082, 0.0], [0.0, 0.0, 64.8]], "symbols": "In S S S In In In S S In In S S S S In In S S In In In S S S In In S S S In In In S S In In S S S S In In S S In In In S S S In In S S S In In In S S In In S S S S In In S S In In In S S S In In S S S In In In S S In In S S S S In In S S In In In S S S In O Au O Au O O Au O Au O O Au O Au O O Au O Au O O Au O Au O O Au O Au O O Au O Au O O Au O Au O O Au O Au O O Au O Au O O Au O Au O O Au O Au O O Au O Au O O Au O Au O O Au O Au O O Au O Au O O Au O Au O O Au O Au O O Au O Au O O Au O Au O O Au O Au O O Au O Au O O Au O Au O O Au O Au O O Au O Au O O Au O Au O O Au O Au O O Au O Au O", "substrate_atoms": 104, "positions_from_the_learned_potential_A": [[3.01, 12.64, 7.46], [1.07, 14.09, 6.88], [2.38, 20.19, 7.09], [2.94, 7.62, 7.84], [2.95, 10.03, 8.29], [0.43, 19.17, 8.16], [0.89, 1.82, 8.49], [3.17, 16.93, 8.77], [0.99, 4.72, 9.31], [1.08, 15.17, 9.3], [0.99, 7.29, 9.56], [1.0, 9.97, 9.93], [3.01, 13.55, 9.97], [0.88, 19.56, 10.63], [2.9, 1.77, 10.88], [2.92, 4.44, 11.02], [2.84, 18.01, 11.22], [2.93, 7.06, 11.43], [1.17, 16.05, 11.79], [2.94, 10.32, 12.22], [2.91, 14.19, 12.48], [0.97, 1.66, 12.6], [0.97, 4.18, 12.81], [0.97, 12.52, 13.05], [2.91, 18.69, 13.75], [0.97, 20.32, 13.93], [2.91, 7.14, 14.02], [0.97, 8.77, 14.2], [2.91, 14.94, 14.9], [2.91, 2.19, 15.14], [2.91, 4.72, 15.35], [0.97, 13.27, 15.47], [0.97, 17.07, 15.84], [2.91, 11.41, 16.15], [0.97, 20.42, 16.55], [0.97, 9.48, 16.7], [0.97, 1.96, 16.91], [0.97, 4.58, 17.05], [2.91, 7.94, 17.35], [0.97, 14.03, 17.89], [2.91, 17.39, 18.2], [2.91, 20.0, 18.34], [2.91, 12.48, 18.55], [2.91, 1.55, 18.7], [0.97, 10.56, 19.09], [2.91, 4.9, 19.4], [2.91, 8.7, 19.78], [0.97, 17.25, 19.89], [0.97, 19.77, 20.11], [0.97, 7.02, 20.34], [2.91, 13.19, 21.05], [0.97, 14.83, 21.23], [2.91, 1.64, 21.31], [0.97, 3.28, 21.49], [2.91, 9.45, 22.2], [2.91, 17.78, 22.43], [2.91, 20.31, 22.64], [0.97, 7.78, 22.76], [0.97, 11.58, 23.14], [2.91, 5.91, 23.44], [0.97, 14.93, 23.84], [0.97, 3.99, 23.99], [0.97, 17.55, 24.2], [0.97, 20.17, 24.34], [2.91, 2.45, 24.64], [0.97, 8.54, 25.19], [2.91, 11.9, 25.49], [2.91, 14.51, 25.63], [2.91, 6.99, 25.84], [2.91, 17.14, 25.99], [0.97, 5.07, 26.39], [2.91, 20.49, 26.69], [2.91, 3.2, 27.07], [0.97, 11.76, 27.19], [0.97, 14.28, 27.4], [0.97, 1.53, 27.64], [2.91, 7.7, 28.34], [0.97, 9.34, 28.52], [2.91, 17.24, 28.61], [0.97, 18.87, 28.79], [2.91, 3.96, 29.49], [2.91, 12.29, 29.72], [2.91, 14.82, 29.94], [0.97, 2.29, 30.05], [0.73, 6.09, 31.18], [2.9, 0.46, 30.51], [0.89, 9.56, 31.15], [1.03, 18.98, 31.33], [0.92, 12.29, 31.51], [0.96, 14.81, 31.54], [2.97, 17.61, 31.78], [1.24, 2.85, 32.76], [2.78, 6.63, 33.55], [2.76, 9.22, 32.96], [3.09, 0.93, 32.88], [2.75, 12.13, 33.3], [1.0, 20.26, 33.53], [2.5, 12.61, 35.78], [0.03, 18.46, 35.26], [0.52, 7.28, 35.38], [0.81, 9.57, 34.53], [1.98, 16.92, 34.77], [3.24, 1.5, 35.3], [1.34, 3.04, 35.32], [2.47, 20.23, 57.92], [3.87, 18.97, 57.4], [1.33, 17.57, 57.13], [2.12, 0.34, 56.4], [0.75, 20.02, 55.78], [1.81, 1.57, 54.77], [1.3, 18.8, 54.29], [2.56, 20.19, 53.71], [1.32, 0.52, 53.13], [1.84, 17.75, 52.66], [0.87, 20.38, 51.55], [2.29, 18.94, 51.09], [3.54, 17.55, 50.5], [0.35, 0.34, 49.91], [2.81, 19.98, 49.45], [3.78, 1.54, 48.34], [3.26, 18.79, 47.87], [0.63, 20.19, 47.29], [3.26, 0.5, 46.7], [3.78, 17.75, 46.23], [2.81, 20.38, 45.12], [0.35, 18.94, 44.66], [1.6, 17.55, 44.07], [2.3, 0.34, 43.48], [0.87, 19.98, 43.02], [1.84, 1.54, 41.91], [1.34, 18.78, 41.43], [2.59, 20.17, 40.82], [1.35, 0.5, 40.26], [1.87, 17.74, 39.75], [0.96, 20.38, 38.65], [2.34, 18.9, 38.16], [3.56, 17.52, 37.34], [0.22, 0.33, 37.06], [2.89, 19.9, 36.5], [0.53, 4.42, 57.92], [1.92, 3.16, 57.4], [3.27, 1.76, 57.13], [0.18, 5.61, 56.4], [2.7, 4.21, 55.78], [3.75, 6.85, 54.77], [3.24, 2.99, 54.29], [0.61, 4.38, 53.71], [3.26, 5.79, 53.13], [3.78, 1.94, 52.66], [2.81, 4.57, 51.55], [0.35, 3.13, 51.09], [1.6, 1.74, 50.5], [2.3, 5.61, 49.91], [0.87, 4.17, 49.45], [1.84, 6.81, 48.34], [1.32, 2.98, 47.87], [2.57, 4.38, 47.29], [1.32, 5.77, 46.7], [1.84, 1.94, 46.23], [0.87, 4.57, 45.12], [2.29, 3.13, 44.66], [3.54, 1.74, 44.07], [0.35, 5.61, 43.48], [2.81, 4.17, 43.02], [3.78, 6.81, 41.91], [3.26, 2.97, 41.46], [0.6, 4.37, 40.88], [3.21, 5.76, 40.3], [3.77, 1.92, 39.81], [2.64, 4.56, 38.81], [0.13, 3.22, 38.28], [1.38, 1.9, 37.47], [1.9, 5.71, 36.96], [0.4, 4.37, 36.59], [2.47, 9.69, 57.92], [3.87, 8.43, 57.4], [1.33, 7.03, 57.13], [2.12, 10.88, 56.4], [0.75, 9.48, 55.78], [1.81, 12.12, 54.77], [1.3, 8.26, 54.29], [2.56, 9.65, 53.71], [1.32, 11.06, 53.13], [1.84, 7.21, 52.66], [0.87, 9.84, 51.55], [2.29, 8.4, 51.09], [3.54, 7.01, 50.5], [0.35, 10.88, 49.91], [2.81, 9.44, 49.45], [3.78, 12.08, 48.34], [3.26, 8.25, 47.87], [0.63, 9.65, 47.29], [3.26, 11.04, 46.7], [3.78, 7.21, 46.23], [2.81, 9.84, 45.12], [0.35, 8.4, 44.66], [1.6, 7.01, 44.07], [2.3, 10.88, 43.48], [0.87, 9.44, 43.02], [1.84, 12.08, 41.91], [1.31, 8.22, 41.45], [2.56, 9.62, 40.89], [1.31, 11.0, 40.3], [1.8, 7.18, 39.8], [0.79, 9.73, 38.83], [2.19, 8.43, 38.22], [3.35, 7.05, 37.31], [0.09, 10.85, 37.08], [2.56, 9.54, 36.64], [0.53, 14.96, 57.92], [1.92, 13.7, 57.4], [3.27, 12.3, 57.13], [0.18, 16.15, 56.4], [2.7, 14.75, 55.78], [3.75, 17.39, 54.77], [3.24, 13.53, 54.29], [0.61, 14.92, 53.71], [3.26, 16.33, 53.13], [3.78, 12.48, 52.66], [2.81, 15.11, 51.55], [0.35, 13.67, 51.09], [1.6, 12.28, 50.5], [2.3, 16.15, 49.91], [0.87, 14.71, 49.45], [1.84, 17.35, 48.34], [1.32, 13.52, 47.87], [2.57, 14.92, 47.29], [1.32, 16.31, 46.7], [1.84, 12.48, 46.23], [0.87, 15.11, 45.12], [2.29, 13.67, 44.66], [3.54, 12.28, 44.07], [0.35, 16.15, 43.48], [2.81, 14.71, 43.02], [3.78, 17.35, 41.91], [3.27, 13.51, 41.44], [0.65, 14.9, 40.83], [3.3, 16.31, 40.24], [3.78, 12.47, 39.79], [2.94, 15.11, 38.63], [0.45, 13.66, 38.2], [1.55, 12.13, 37.66], [2.39, 15.98, 36.85], [1.23, 14.36, 36.39]], "relaxed_positions_A": [[3.01, 12.64, 7.46], [1.07, 14.09, 6.88], [2.38, 20.19, 7.09], [2.94, 7.62, 7.84], [2.95, 10.03, 8.29], [0.43, 19.17, 8.16], [0.89, 1.82, 8.49], [3.17, 16.93, 8.77], [0.99, 4.72, 9.31], [1.08, 15.17, 9.3], [0.99, 7.29, 9.56], [1.0, 9.97, 9.93], [3.01, 13.55, 9.97], [0.88, 19.56, 10.63], [2.9, 1.77, 10.88], [2.92, 4.44, 11.02], [2.84, 18.01, 11.22], [2.93, 7.06, 11.43], [1.17, 16.05, 11.79], [2.94, 10.32, 12.22], [2.91, 14.19, 12.48], [0.97, 1.66, 12.6], [0.97, 4.18, 12.81], [0.97, 12.52, 13.05], [2.91, 18.69, 13.75], [0.97, 20.32, 13.93], [2.91, 7.14, 14.02], [0.97, 8.77, 14.2], [2.91, 14.94, 14.9], [2.91, 2.19, 15.14], [2.91, 4.72, 15.35], [0.97, 13.27, 15.47], [0.97, 17.07, 15.84], [2.91, 11.41, 16.15], [0.97, 20.42, 16.55], [0.97, 9.48, 16.7], [0.97, 1.96, 16.91], [0.97, 4.58, 17.05], [2.91, 7.94, 17.35], [0.97, 14.03, 17.89], [2.91, 17.39, 18.2], [2.91, 20.0, 18.34], [2.91, 12.48, 18.55], [2.91, 1.55, 18.7], [0.97, 10.56, 19.09], [2.91, 4.9, 19.4], [2.91, 8.7, 19.78], [0.97, 17.25, 19.89], [0.97, 19.77, 20.11], [0.97, 7.02, 20.34], [2.91, 13.19, 21.05], [0.97, 14.83, 21.23], [2.91, 1.64, 21.31], [0.97, 3.28, 21.49], [2.91, 9.45, 22.2], [2.91, 17.78, 22.43], [2.91, 20.31, 22.64], [0.97, 7.78, 22.76], [0.97, 11.58, 23.14], [2.91, 5.91, 23.44], [0.97, 14.93, 23.84], [0.97, 3.99, 23.99], [0.97, 17.55, 24.2], [0.97, 20.17, 24.34], [2.91, 2.45, 24.64], [0.97, 8.54, 25.19], [2.91, 11.9, 25.49], [2.91, 14.51, 25.63], [2.91, 6.99, 25.84], [2.91, 17.14, 25.99], [0.97, 5.07, 26.39], [2.91, 20.49, 26.69], [2.91, 3.2, 27.07], [0.97, 11.76, 27.19], [0.97, 14.28, 27.4], [0.97, 1.53, 27.64], [2.91, 7.7, 28.34], [0.97, 9.34, 28.52], [2.91, 17.24, 28.61], [0.97, 18.87, 28.79], [2.91, 3.96, 29.49], [2.91, 12.29, 29.72], [2.91, 14.82, 29.94], [0.97, 2.29, 30.05], [0.73, 6.13, 31.23], [2.89, 0.47, 30.53], [0.89, 9.54, 31.14], [1.06, 18.95, 31.32], [0.92, 12.29, 31.47], [0.96, 14.8, 31.55], [3.0, 17.61, 31.87], [1.26, 2.85, 32.81], [2.82, 6.61, 33.48], [2.79, 9.23, 32.93], [3.1, 0.93, 32.9], [2.73, 12.11, 33.29], [0.99, 20.26, 33.55], [2.42, 12.54, 35.75], [-0.03, 18.47, 35.22], [0.46, 7.29, 35.39], [0.84, 9.55, 34.52], [1.92, 16.9, 34.83], [3.27, 1.52, 35.34], [1.36, 3.07, 35.36], [2.48, 20.24, 57.91], [3.88, 18.98, 57.4], [1.34, 17.58, 57.13], [2.13, 0.35, 56.4], [0.77, 20.03, 55.78], [1.82, 1.58, 54.77], [1.31, 18.81, 54.29], [2.57, 20.2, 53.7], [1.33, 0.53, 53.13], [1.85, 17.76, 52.66], [0.88, 20.39, 51.55], [2.31, 18.95, 51.09], [3.55, 17.56, 50.49], [0.36, 0.35, 49.91], [2.82, 19.99, 49.44], [3.79, 1.55, 48.34], [3.28, 18.8, 47.87], [0.64, 20.2, 47.29], [3.28, 0.51, 46.69], [3.8, 17.76, 46.23], [2.82, 20.39, 45.12], [0.36, 18.95, 44.65], [1.61, 17.56, 44.06], [2.31, 0.35, 43.48], [0.88, 19.99, 43.01], [1.85, 1.55, 41.91], [1.34, 18.79, 41.43], [2.59, 20.18, 40.83], [1.36, 0.51, 40.26], [1.88, 17.74, 39.76], [0.96, 20.38, 38.68], [2.33, 18.91, 38.17], [3.53, 17.54, 37.35], [0.21, 0.33, 37.09], [2.87, 19.9, 36.52], [0.54, 4.43, 57.91], [1.94, 3.17, 57.4], [3.29, 1.77, 57.13], [0.19, 5.62, 56.4], [2.71, 4.22, 55.78], [3.76, 6.86, 54.77], [3.25, 3.0, 54.29], [0.63, 4.39, 53.7], [3.28, 5.8, 53.13], [3.8, 1.95, 52.66], [2.82, 4.58, 51.55], [0.36, 3.14, 51.09], [1.61, 1.75, 50.49], [2.31, 5.62, 49.91], [0.88, 4.18, 49.44], [1.85, 6.82, 48.34], [1.33, 2.99, 47.87], [2.58, 4.39, 47.29], [1.33, 5.78, 46.69], [1.85, 1.95, 46.23], [0.88, 4.58, 45.12], [2.31, 3.14, 44.65], [3.55, 1.75, 44.06], [0.36, 5.62, 43.48], [2.82, 4.18, 43.01], [3.79, 6.82, 41.91], [3.27, 2.97, 41.47], [0.6, 4.38, 40.89], [3.22, 5.76, 40.31], [3.78, 1.93, 39.83], [2.65, 4.56, 38.84], [0.13, 3.22, 38.3], [1.37, 1.9, 37.49], [1.85, 5.69, 36.98], [0.37, 4.35, 36.63], [2.48, 9.7, 57.91], [3.88, 8.44, 57.4], [1.34, 7.04, 57.13], [2.13, 10.89, 56.4], [0.77, 9.49, 55.78], [1.82, 12.13, 54.77], [1.31, 8.27, 54.29], [2.57, 9.66, 53.7], [1.33, 11.07, 53.13], [1.85, 7.22, 52.66], [0.88, 9.85, 51.55], [2.31, 8.41, 51.09], [3.55, 7.02, 50.49], [0.36, 10.89, 49.91], [2.82, 9.45, 49.44], [3.79, 12.09, 48.34], [3.28, 8.26, 47.87], [0.64, 9.66, 47.29], [3.28, 11.05, 46.69], [3.8, 7.22, 46.23], [2.82, 9.85, 45.12], [0.36, 8.41, 44.65], [1.61, 7.02, 44.06], [2.31, 10.89, 43.48], [0.88, 9.45, 43.01], [1.85, 12.09, 41.91], [1.33, 8.23, 41.45], [2.57, 9.63, 40.9], [1.32, 11.01, 40.31], [1.82, 7.17, 39.81], [0.81, 9.73, 38.87], [2.2, 8.43, 38.23], [3.3, 7.04, 37.3], [0.08, 10.85, 37.11], [2.56, 9.53, 36.65], [0.54, 14.97, 57.91], [1.94, 13.71, 57.4], [3.29, 12.31, 57.13], [0.19, 16.16, 56.4], [2.71, 14.76, 55.78], [3.76, 17.4, 54.77], [3.25, 13.54, 54.29], [0.63, 14.93, 53.7], [3.28, 16.34, 53.13], [3.8, 12.49, 52.66], [2.82, 15.12, 51.55], [0.36, 13.68, 51.09], [1.61, 12.29, 50.49], [2.31, 16.16, 49.91], [0.88, 14.72, 49.44], [1.85, 17.36, 48.34], [1.33, 13.53, 47.87], [2.58, 14.93, 47.29], [1.33, 16.32, 46.69], [1.85, 12.49, 46.23], [0.88, 15.12, 45.12], [2.31, 13.68, 44.65], [3.55, 12.29, 44.06], [0.36, 16.16, 43.48], [2.82, 14.72, 43.01], [3.79, 17.36, 41.91], [3.28, 13.52, 41.44], [0.64, 14.91, 40.85], [3.31, 16.32, 40.25], [3.78, 12.47, 39.81], [2.94, 15.11, 38.67], [0.46, 13.65, 38.23], [1.54, 12.14, 37.67], [2.36, 15.98, 36.9], [1.21, 14.37, 36.45]], "largest_force_eV_per_A": 0.019}, "notes_on_the_results": {"warnings": ["In₆S₇'s bare levels, and so the dipole, are those of its partly filled plane, and may be far from a real surface's. So may the line-up, where the crystals hardly bond.", "The slab of Au₂O₃ carries a field, by which its levels are put 0.26 eV lower at the interface than in its middle. The values are less sure for that.", "Alone, the slab of Au₂O₃ has states deep in its gap, as a face that isn't fully reconstructed does. Its bare levels, the dipole and the work may therefore be far from a real surface's, and so may the line-up where the crystals hardly bond.", "The joined cell has rearranged, moving an atom of In in In₆S₇ by 3.1 Å, and another search could end elsewhere.", "The crystals have begun to react or mix, and the values include that. These atoms have lost at least half of their shortest bonds to their own crystal, and are bonded to the other: 1 In of In₆S₇ (from S to O)."]}, "run_times": ["structure search with the learned potential PET-MAD and D3 (244 atoms): 1,128 s on 16 vCPUs (AMD EPYC).", "r²SCAN+rVV10 potentials and edges of a bulk crystal in our DFT code, 2 runs (10 to 26 atoms): 10 to 20 s each on 16 vCPUs (AMD EPYC).", "HSE06 band edges of a bulk crystal in our DFT code (26 atoms): 10 s on 60 vCPUs (AMD EPYC).", "HSE06 band edges of a bulk crystal in our DFT code (10 atoms): 13 s on 16 vCPUs (AMD EPYC).", "r²SCAN+rVV10 relaxation of a slab in our DFT code (244 atoms): 1,282 s on 60 vCPUs (Intel Xeon).", "r²SCAN+rVV10 single point of a slab in our DFT code (244 atoms): 315 s on 60 vCPUs (Intel Xeon).", "r²SCAN+rVV10 relaxation of a slab in our DFT code, 2 runs (104 to 140 atoms): 259 to 290 s each on 16 vCPUs (Intel Xeon).", "r²SCAN+rVV10 single point of a slab in our DFT code, 2 runs (104 to 140 atoms): 107 to 172 s each on 16 vCPUs (AMD EPYC, Intel Xeon)."]}